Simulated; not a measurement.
{"formula": "Rb5Te2Br2", "space_group": "Cmce", "property": "orbital make-up of the electronic states", "method": {"name": "r²SCAN+rVV10, with Löwdin's projections of the states", "program": "our DFT code", "known_error": "In our tests on 61 crystals, our DFT code and VASP agreed within 0.05 eV on a centre and 1 point on a share nine times in ten, but another choice of orbitals often changes a share by 10 to 60% of itself, and typically moves a centre by 0.1 eV, or by 0.3 for an early metal's d and 0.7 for a metal's p."}, "notes": ["Our DFT code projects the states on free atoms' orbitals, made orthogonal by Löwdin's method, and our own script averages over energy, so counts and shares are approximate.", "A shell's centre is the mean energy of the middle 80% of its filled states, over all its element's atoms, and its marks are the means around their 10% and 90% points. Its count includes its share of the bonds, so a formally empty shell has one too.", "Energies are from the valence-band top, and states are counted down to −17 eV. A shell may have gaps between its marks, so its centre is a mean and needn't be a level. Weight in a distant band can pull a mark far out, and the centre too.", "The shares of the highest filled and the lowest empty state are means over any states that are degenerate with them. Those within 0.3 eV can differ, since a flatter band nearby can outweigh that state.", "The rest of the states lies in shells that aren't named, such as most elements' outer s, or in no orbital, as between the atoms. Most metals' empty p shells aren't projected on, so their neighbours' counts and shares take in part of that weight.", "These states are calculated without spin–orbit coupling, which would split Br 4p, Rb 4p and Te 5p.", "The remaining notes are on the crystal's structure and ground state.", "Where the moments lie on non-metals, the gap in r²SCAN+rVV10 can be far narrower than a hybrid functional's.", "r²SCAN+rVV10 can choose the wrong magnetic order, or give one to a crystal that really has none."], "caution": "The crystal's structure or ground state is in some doubt; see the notes after the results.", "structure": {"cell": {"a": 17.289, "b": 9.252, "c": 9.31}, "sites": [["Rb", "4a", 0, 0, 0], ["Rb", "16g", 0.1405, 0.1668, 0.3374], ["Te", "8f", 0, 0.129, 0.63], ["Br", "8d", 0.2022, 0, 0]], "relaxed_in": "r²SCAN+rVV10", "starting_structure": "a guess, made by putting other elements into a known structure and scaling its cell"}, "values": {"filled_shells": {"Rb 4p": {"electrons_per_atom": 6.0, "centre_eV": -11.71, "lower_mark_eV": -11.9, "upper_mark_eV": -11.4}, "Te 5s": {"electrons_per_atom": 1.8, "centre_eV": -9.74, "lower_mark_eV": -10.9, "upper_mark_eV": -9.2}, "Te 5p": {"electrons_per_atom": 5.1, "centre_eV": -1.32, "lower_mark_eV": -2.3, "upper_mark_eV": -0.5}, "Br 4p": {"electrons_per_atom": 5.8, "centre_eV": -3.46, "lower_mark_eV": -3.6, "upper_mark_eV": -3.3}}, "shares_within_0.3_eV_of_the_valence_band_top_percent": {"Te 5p": 89, "Te 5s": 2, "the rest": 8}, "shares_within_0.3_eV_of_the_conduction_band_bottom_percent": {"Te 5p": 86, "Te 5s": 2, "the rest": 11}, "shares_of_the_highest_filled_state_percent": {"Te 5p": 93, "Te 5s": 2, "the rest": 5}, "shares_of_the_lowest_empty_state_percent": {"Te 5p": 82, "Te 5s": 3, "the rest": 15}, "other_spins_edge_below_the_valence_band_top_eV": 0.64, "other_spins_edge_above_the_conduction_band_bottom_eV": 1.06, "top_and_bottom_have_opposite_spins": true}, "ground_state": {"method": "r²SCAN+rVV10", "program": "our DFT code", "energy_above_hull_meV_per_atom": 50, "magnetic_order": "ferromagnetic", "kind_of_order_is_decided_in_this_method": false}, "notes_on_the_results": {"notes": ["The highest energy at which Rb 4p holds most of the states is −11.35 eV, and the next band begins 1.05 eV above that.", "The remaining notes are on the crystal's structure and ground state.", "The magnetic order is undecided, since the lowest states are too close to rank with confidence."]}, "run_times": {"this_property": ["Our DFT code, r²SCAN+rVV10 single point with density of states (18 atoms, 4×4×4 k-mesh, 294-point k-mesh for the density of states, spin-polarised): 2.4 min on 16 vCPUs (Intel Xeon)."]}}